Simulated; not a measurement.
{"formula": "Ca3La4O9", "space_group": "R3", "property": "surface energy and band edges", "of": {"face": "(1 0 -1 1)", "terminations": ["O, with Ca at 0.11 Å, O at 0.39 Å, La at 0.76 Å, O at 1.10 Å, La at 1.42 Å, O at 1.80 Å, Ca at 2.07 Å, O at 2.19 Å, O at 2.69 Å and Ca at 2.99 Å beneath it as cut", "O, with La at 0.30 Å, O at 0.57 Å and La at 0.99 Å beneath it as cut"]}, "method": {"name": "r²SCAN on a slab", "program": "dft"}, "notes": ["The cut breaks 12.8 La–O (2.28 to 2.92 Å) and 5.5 Ca–O (2.26 to 2.85 Å) bonds per nm², for the two new faces together.", "The slab's two sides differ, so its energy and stress are their means, and any pair of numbers is in the order of the terminations.", "The slab is bare and stoichiometric. A learned potential (PET-OMat) chose its cut.", "The remaining notes are on the crystal's structure and ground state.", "The gap in r²SCAN is typically 20 to 30% too narrow, by our tests."], "caution": "Some of these results are doubtful; see the notes after them.", "values": {"mean_surface_energy_J_per_m2": null, "ionisation_energy_eV": null, "electron_affinity_eV": null}, "structure": {"cell": {"a": 6.029, "c": 26.612}, "sites": [["Ca", "3a", 0, 0, 0], ["Ca", "3a", 0, 0, 0.1808], ["Ca", "3a", 0, 0, 0.5635], ["La", "3a", 0, 0, 0.3064], ["La", "3a", 0, 0, 0.4365], ["La", "3a", 0, 0, 0.7376], ["La", "3a", 0, 0, 0.8722], ["O", "9b", 0.0229, 0.6668, 0.036], ["O", "9b", 0.0269, 0.3381, 0.9225], ["O", "9b", 0.0233, 0.6948, 0.4857]], "relaxed_in": "r²SCAN", "starting_structure": "a guess, made by putting other elements into a known structure and scaling its cell", "slab": {"atoms": 48, "thickness_A": 15.4, "surface_cell": {"a": 6.03, "b": 9.53, "gamma": 108.4}}}, "ground_state": {"method": "r²SCAN", "program": "dft", "energy_above_hull_meV_per_atom": 186, "magnetic_order": "none"}, "notes_on_the_results": {"notes": ["Those differ slightly, which adds to the error of any difference between the runs, and can by itself fail a check.", "As cut, the slab has an electric field inside, from a polar cut or from charge that passes between its sides, and it wasn't relaxed. Another termination of this face needn't have one. Such a field tilts a slab's levels, and makes its energy depend on its thickness. So its figures are unreliable, and none is given as a value.", "The remaining notes are on the crystal's structure and ground state.", "The crystal's relaxation moved far from the starting structure."], "on_the_method": {"known_error": "None applies, since it gives no value."}}, "run_times": {"this_property": ["The learned potential PET-OMat, first guess at the structure, which DFT may not use (16 atoms): 8 s on 4 vCPUs (Intel Xeon).", "The learned potential PET-OMat, screening and relaxations of candidate slabs, 5 runs (at most 128 atoms): from 2.1 min (1 face) to 18 min (15 faces) on 16 vCPUs (AMD EPYC), summing to 32 min.", "r²SCAN single point, 2 runs (48 atoms, cell with vacuum): 57 s (16 k-points) and 2.9 min (81 k-points) on 16 vCPUs (AMD EPYC).", "r²SCAN single point, 5 runs (16 atoms): from 22 s (48 k-points) to 28 s (60 k-points) on 4 vCPUs (AMD EPYC), summing to 2.0 min.", "r²SCAN single point, 17 runs: from 10 s (32 atoms, 24 k-points) to 8.6 min (80 atoms, 54 k-points, cell with vacuum) on 16 vCPUs (AMD EPYC), summing to 37 min.", "r²SCAN relaxation in a fixed cell, 3 runs (cell with vacuum): from 97 s (96 atoms, 3 k-points, 8 steps) to 4.8 min (144 atoms, 3 k-points, 13 steps) on 16 vCPUs (AMD EPYC), summing to 8.6 min.", "r²SCAN single point with band energies (144 atoms, 4 k-points, bands at 11 k-points, cell with vacuum): 4.5 min on 16 vCPUs (AMD EPYC).", "r²SCAN single point with band energies, 2 runs (16 atoms, bands at 1 k-point): 8 s (32 k-points) and 8 s (25 k-points) on 4 vCPUs (AMD EPYC).", "HSE06 single point with band energies (16 atoms, 25 k-points, bands at 2 k-points): 23 s on 16 vCPUs (AMD EPYC).", "Together these used 23 vCPU-hours.", "These runs were for 8 cuts of its faces together."]}}